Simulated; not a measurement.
{"formula": "Gd2ZnPo2O6(SO4)2", "space_group": "P-1", "property": "band gap", "method": {"name": "HSE06, without phonons or spin–orbit coupling, but for the values that name the coupling", "program": "dft", "known_error": "We have no test against measurement on compounds of Po or At, and in our tests on 56 of Tl, Pb or Bi, HSE06 without spin–orbit coupling missed the measured gap by 0.5 eV on average, and was usually too wide."}, "notes": ["That is with the moments along c, and is only an estimate, since a magnet's band edges may be other states in the two methods.", "Coordinates of k are in the reciprocal axes of the conventional cell.", "The remaining notes are on the crystal's structure and ground state.", "Nearly all the compounds of Po from which the hull is built are copies of like elements' compounds, so a missing competing phase is likelier than usual.", "r²SCAN can choose the wrong magnetic order, or give one to a crystal that really has none."], "caution": "The crystal's structure or ground state is in some doubt; see the notes after the results.", "values": {"band_gap_eV": 5.44, "gap_type": "indirect", "valence_top_at": "zone-boundary point k = (0, 0.5, 0.5)", "conduction_bottom_at": "zone-boundary point k = (0.5, −0.5, 0)", "least_direct_gap_eV": 5.65, "least_direct_gap_at": "zone-boundary point k = (0.5, −0.5, 0)", "band_gap_with_spin_orbit_eV": 4.91}, "structure": {"cell": {"a": 5.329, "b": 7.92, "c": 8.123, "alpha": 62, "beta": 73.1, "gamma": 83.75}, "sites": [["Gd", "2i", 0.0633, 0.256, 0.5189], ["Zn", "1a", 0, 0, 0], ["Po", "2i", 0.5111, 0.7325, 0.1372], ["S", "2i", 0.2602, 0.7498, 0.7554], ["O", "2i", 0.1558, 0.5821, 0.7586], ["O", "2i", 0.1424, 0.7583, 0.9399], ["O", "2i", 0.186, 0.9189, 0.5929], ["O", "2i", 0.2608, 0.9416, 0.153], ["O", "2i", 0.2479, 0.5591, 0.3843], ["O", "2i", 0.2625, 0.1913, 0.7498], ["O", "2i", 0.4532, 0.2622, 0.2736]], "relaxed_in": "r²SCAN", "starting_structure": "a guess, made by putting other elements into another crystal's structure, with its cell estimated from like compounds, by learned potentials and a fit to DFT's volumes"}, "ground_state": {"method": "r²SCAN", "program": "dft", "energy_above_hull_meV_per_atom": 0, "band_gap_eV": 4.17, "band_gap_with_spin_orbit_eV": 3.63, "magnetic_order": "antiferromagnetic", "kind_of_order_is_decided_in_this_method": false}, "notes_on_the_results": {"notes": ["The gap with spin–orbit coupling is HSE06's, less the 0.53 eV that the coupling takes from the gap in r²SCAN on this structure.", "The remaining notes are on the crystal's structure and ground state.", "The magnetic order is undecided, since the lowest states are too close to rank with confidence."]}, "run_times": {"this_property": ["HSE06 single point with band energies (21 atoms, 24 k-points, bands at 5 k-points, spin-polarised): 54 s on 16 vCPUs (AMD EPYC)."]}}